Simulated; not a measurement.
{"series": "The 180° wall on (100), with the tetragonal pattern kept and the polar layers in register, moving so that each oxygen stays within its own tetrahedron of cations, with Al in place of a cation, with a charge of −1, at (0, 0, 0) of the non-polar parent's cell, in a supercell of 192 sites", "what_changes": "the crystal", "about": "These values are gathered from the members' own records, and the series may have further members that aren't given here. A pair of members is compared in the methods that have both. The methods disagree on it if two put it in opposite orders, each by more than any stated margin, and it's otherwise too close to tell if one is within that margin. Signs are counted likewise. A percentage is null where the mean size is within the margin. Agreement between methods doesn't show that they're right.", "quantities": [{"quantity": "the defect's binding energy to the wall, in eV", "methods_and_checks": ["Plane-wave PAW DFT at 0 K in the DFT code. The structures are r²SCAN+rVV10's, and the other methods are single points on those, scaled to their own lattices. No measured binding energy was found. In cells of 1.5 to 2.25 times the area, those of 54 cases in wurtzites changed on average by 7% of their mean size (one more took another form), three in PbTiO₃ by 27% and nine in HfO₂ by 23%."], "members": [{"member": "HfO₂", "note": "A free wall's step shifts one domain by 0.7 Å against the other. The fixed cell hinders that, which favours places midway through a step. The clean barrier in this cell is 12% below that of the same wall in its narrowest cell, for equal areas.", "r²SCAN+rVV10": 0.09, "r²SCAN": 0.066, "PBEsol": 0.074, "LDA": 0.106, "HSE06": 0.052}, {"member": "Hf₀.₅Zr₀.₅O₂ (ordered, in planes that alternate along c)", "note": "By symmetry the defect's site is alike in both domains, so the 0.03 eV between them comes from the cell's size, the walls' potential or a missed form. A free wall's step shifts one domain by 0.6 Å against the other. The fixed cell hinders that, which favours places midway through a step. The clean barrier in this cell is 11% below that of the same wall in its narrowest cell, for equal areas.", "r²SCAN+rVV10": -0.038, "r²SCAN": -0.039, "PBEsol": -0.032, "LDA": -0.019, "HSE06": -0.027}, {"member": "ZrO₂", "note": "A free wall's step shifts one domain by 0.6 Å against the other. The fixed cell hinders that, which favours places midway through a step. The clean barrier in this cell is 16% below that of the same wall in its narrowest cell, for equal areas. At its lowest place the wall is partway through a step. Holding it there costs more for a larger area, so the binding depends on the defects' spacing.", "r²SCAN+rVV10": 0.163, "r²SCAN": 0.127, "PBEsol": 0.096, "LDA": 0.205, "HSE06": 0.096}], "agreement": {"margin": 0.02, "all methods": {"on_each_member's_sign": {"agree": 2, "disagree": 0, "too_close_to_tell": 1}, "on_each_pair's_order": {"agree": 3, "disagree": 0}}, "r²SCAN against r²SCAN+rVV10": {"on_each_member's_sign": {"agree": 3, "disagree": 0}, "on_each_pair's_order": {"agree": 3, "disagree": 0}, "mean_difference": -0.0203, "mean_absolute_difference_as_percent_of_the_mean_size": 21.0, "mean_absolute_difference_in_changes_between_members_as_percent_of_their_mean_size": 17.4}, "PBEsol against r²SCAN+rVV10": {"on_each_member's_sign": {"agree": 3, "disagree": 0}, "on_each_pair's_order": {"agree": 3, "disagree": 0}, "mean_difference": -0.0257, "mean_absolute_difference_as_percent_of_the_mean_size": 30.6, "mean_absolute_difference_in_changes_between_members_as_percent_of_their_mean_size": 36.3}, "LDA against r²SCAN+rVV10": {"on_each_member's_sign": {"agree": 2, "disagree": 0, "too_close_to_tell": 1}, "on_each_pair's_order": {"agree": 3, "disagree": 0}, "mean_difference": 0.0257, "mean_absolute_difference_as_percent_of_the_mean_size": 26.5, "mean_absolute_difference_in_changes_between_members_as_percent_of_their_mean_size": 12.9}, "HSE06 against r²SCAN+rVV10": {"on_each_member's_sign": {"agree": 3, "disagree": 0}, "on_each_pair's_order": {"agree": 3, "disagree": 0}, "mean_difference": -0.0313, "mean_absolute_difference_as_percent_of_the_mean_size": 39.9, "mean_absolute_difference_in_changes_between_members_as_percent_of_their_mean_size": 38.8}}}, {"quantity": "the barrier of the step through the defect, as the mean of its two directions, less the clean wall's, in eV", "methods_and_checks": ["Plane-wave PAW DFT at 0 K in the DFT code. The structures are r²SCAN+rVV10's, and the other methods are single points on those, scaled to their own lattices. These barriers are for a periodic cell, and none has been checked against a measurement. In AlN eight defects' effects on one changed by 100% of their mean size, on average, in a cell of twice the area."], "members": [{"member": "HfO₂", "note": "A free wall's step shifts one domain by 0.7 Å against the other. The fixed cell hinders that, which favours places midway through a step. The clean barrier in this cell is 12% below that of the same wall in its narrowest cell, for equal areas.", "r²SCAN+rVV10": -0.103, "r²SCAN": -0.128, "PBEsol": -0.12, "LDA": -0.117, "HSE06": -0.169}, {"member": "Hf₀.₅Zr₀.₅O₂ (ordered, in planes that alternate along c)", "note": "By symmetry the defect's site is alike in both domains, so the 0.03 eV between them comes from the cell's size, the walls' potential or a missed form. A free wall's step shifts one domain by 0.6 Å against the other. The fixed cell hinders that, which favours places midway through a step. The clean barrier in this cell is 11% below that of the same wall in its narrowest cell, for equal areas.", "r²SCAN+rVV10": -0.184, "r²SCAN": -0.205, "PBEsol": -0.187, "LDA": -0.195, "HSE06": -0.208}], "agreement": {"margin": 0.02, "all methods": {"on_each_member's_sign": {"agree": 2, "disagree": 0}, "on_each_pair's_order": {"agree": 1, "disagree": 0}}, "r²SCAN against r²SCAN+rVV10": {"on_each_member's_sign": {"agree": 2, "disagree": 0}, "on_each_pair's_order": {"agree": 1, "disagree": 0}, "mean_difference": -0.023, "mean_absolute_difference_as_percent_of_the_mean_size": 16.0, "mean_absolute_difference_in_changes_between_members_as_percent_of_their_mean_size": 4.9}, "PBEsol against r²SCAN+rVV10": {"on_each_member's_sign": {"agree": 2, "disagree": 0}, "on_each_pair's_order": {"agree": 1, "disagree": 0}, "mean_difference": -0.01, "mean_absolute_difference_as_percent_of_the_mean_size": 7.0, "mean_absolute_difference_in_changes_between_members_as_percent_of_their_mean_size": 17.3}, "LDA against r²SCAN+rVV10": {"on_each_member's_sign": {"agree": 2, "disagree": 0}, "on_each_pair's_order": {"agree": 1, "disagree": 0}, "mean_difference": -0.0125, "mean_absolute_difference_as_percent_of_the_mean_size": 8.7, "mean_absolute_difference_in_changes_between_members_as_percent_of_their_mean_size": 3.7}, "HSE06 against r²SCAN+rVV10": {"on_each_member's_sign": {"agree": 2, "disagree": 0}, "on_each_pair's_order": {"agree": 1, "disagree": 0}, "mean_difference": -0.045, "mean_absolute_difference_as_percent_of_the_mean_size": 31.4, "mean_absolute_difference_in_changes_between_members_as_percent_of_their_mean_size": 51.9}}}, {"quantity": "the highest climb to pass the defect, in the harder direction, less the clean wall's barrier, in eV", "methods_and_checks": ["Plane-wave PAW DFT at 0 K in the DFT code. The structures are r²SCAN+rVV10's, and the other methods are single points on those, scaled to their own lattices. These barriers are for a periodic cell, and none has been checked against a measurement. In AlN eight defects' effects on one changed by 100% of their mean size, on average, in a cell of twice the area."], "members": [{"member": "HfO₂", "note": "A free wall's step shifts one domain by 0.7 Å against the other. The fixed cell hinders that, which favours places midway through a step. The clean barrier in this cell is 12% below that of the same wall in its narrowest cell, for equal areas.", "r²SCAN+rVV10": 0.1, "r²SCAN": 0.077, "PBEsol": 0.081, "LDA": 0.112, "HSE06": 0.063}, {"member": "Hf₀.₅Zr₀.₅O₂ (ordered, in planes that alternate along c)", "note": "By symmetry the defect's site is alike in both domains, so the 0.03 eV between them comes from the cell's size, the walls' potential or a missed form. A free wall's step shifts one domain by 0.6 Å against the other. The fixed cell hinders that, which favours places midway through a step. The clean barrier in this cell is 11% below that of the same wall in its narrowest cell, for equal areas.", "r²SCAN+rVV10": 0.048, "r²SCAN": 0.057, "PBEsol": 0.045, "LDA": 0.034, "HSE06": 0.05}, {"member": "ZrO₂", "note": "A free wall's step shifts one domain by 0.6 Å against the other. The fixed cell hinders that, which favours places midway through a step. The clean barrier in this cell is 16% below that of the same wall in its narrowest cell, for equal areas. At its lowest place the wall is partway through a step. Holding it there costs more for a larger area, so the binding depends on the defects' spacing.", "r²SCAN+rVV10": 0.174, "r²SCAN": 0.137, "PBEsol": 0.103, "LDA": 0.212, "HSE06": 0.103}], "agreement": {"margin": 0.02, "all methods": {"on_each_member's_sign": {"agree": 3, "disagree": 0}, "on_each_pair's_order": {"agree": 2, "disagree": 0, "too_close_to_tell": 1}}, "r²SCAN against r²SCAN+rVV10": {"on_each_member's_sign": {"agree": 3, "disagree": 0}, "on_each_pair's_order": {"agree": 2, "disagree": 0, "too_close_to_tell": 1}, "mean_difference": -0.017, "mean_absolute_difference_as_percent_of_the_mean_size": 21.4, "mean_absolute_difference_in_changes_between_members_as_percent_of_their_mean_size": 36.5}, "PBEsol against r²SCAN+rVV10": {"on_each_member's_sign": {"agree": 3, "disagree": 0}, "on_each_pair's_order": {"agree": 3, "disagree": 0}, "mean_difference": -0.031, "mean_absolute_difference_as_percent_of_the_mean_size": 28.9, "mean_absolute_difference_in_changes_between_members_as_percent_of_their_mean_size": 54.0}, "LDA against r²SCAN+rVV10": {"on_each_member's_sign": {"agree": 3, "disagree": 0}, "on_each_pair's_order": {"agree": 3, "disagree": 0}, "mean_difference": 0.012, "mean_absolute_difference_as_percent_of_the_mean_size": 19.9, "mean_absolute_difference_in_changes_between_members_as_percent_of_their_mean_size": 41.3}, "HSE06 against r²SCAN+rVV10": {"on_each_member's_sign": {"agree": 3, "disagree": 0}, "on_each_pair's_order": {"agree": 2, "disagree": 0, "too_close_to_tell": 1}, "mean_difference": -0.0353, "mean_absolute_difference_as_percent_of_the_mean_size": 34.2, "mean_absolute_difference_in_changes_between_members_as_percent_of_their_mean_size": 57.9}}}]}